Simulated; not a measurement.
{"property": "energy of slip along a plane", "host": "Al3Sc", "host_structure": "L1₂", "slip": "slip by 1/6[1 1 -2] on (1 1 1)", "series": ["The slip by 1/6[1 1 -2] on (1 1 1) in L1₂ crystals", "Slip in L1₂ Al3Sc"], "definition": "It's the generalised stacking-fault energy: the excess over the perfect crystal, for each unit of area, as the crystal above a plane slips on that below. Its highest value is the unstable fault energy, and isn't a dislocation's Peierls barrier. On the straight path the atoms and the cell relax only along the normal. No atom relaxes along the vector, and the plane keeps its smallest cell, so a lower route may exist. Where the plane has unlike gaps between its layers of atoms, the curve is for one of them, which the structure shows.", "method": "r²SCAN, with plane waves and PAW, in a leaning periodic cell of 36 atoms with no vacuum, and one slip plane in its 21 Å. The learned potential PET-MAD mapped 77 shifts, up to 0.6 Å to either side of the straight path. It found no route over 4% lower, and r²SCAN's top fell by under 2% when it was shaken and freed sideways. The plane waves faded out smoothly about a cutoff of 330 eV, with Gaussian smearing of 0.2 eV, and energies are taken to zero width. It was relaxed on 6×6×2 k-points, and its energy is on 10×10×2. The DFT code's search for lower electronic states ran on each final structure, on the coarser mesh, and included magnetic ones. PBEsol, RPBE and LDA repeated the highest points and the end as single points on r²SCAN's structures, at 300, 300 and 300 eV. The structures were scaled by 0.996 for PBEsol, 1.013 for RPBE and 0.987 for LDA, which brings the pure host to that functional's own volume. There is no spin–orbit coupling, and no vibration or temperature. Neighbours are listed out to 3.53 Å, or to 1.22 times the nearest one's distance if that is more.", "known_errors": "The energy of slip hasn't been checked against measurements. Cells half as long again moved six curves' tops by 0.3% on average. A search on a wider grid, with about four times the points, found no lower unbroken path for any of 20 curves drawn at random.", "geometry_r2SCAN": {"vector_in_the_printed_cells_ang": [-1.445, -0.834, 0.0], "its_length_ang": 1.668, "gap_between_the_atomic_planes_ang": 2.359}, "straight_path": {"highest_energy_mJ_per_m2": {"r2SCAN": 621, "PBEsol": 571, "RPBE": 500, "LDA": 614}, "agreement": "The methods agree on the sign. They span 121, or 21% of their mean size.", "its_share_of_the_vector": 0.74, "steepest_slope_r2SCAN_GPa": 7.91, "curve_r2SCAN": {"share_of_the_vector": [0.1, 0.2, 0.3, 0.4, 0.5, 0.6, 0.7, 0.74, 0.8, 0.9, 1.0], "energy_mJ_per_m2": [36.6, 131, 255, 385, 500, 581, 618, 621, 615, 590, 571], "restoring_stress_GPa": [4.18, 6.82, 7.83, 7.46, 5.94, 3.57, 1.0, 0.1, -1.0, -1.63, -0.4], "expansion_along_the_normal_ang": [0.01, 0.04, 0.07, 0.11, 0.15, 0.18, 0.2, 0.21, 0.22, 0.22, 0.21], "shortest_distance_across_the_plane_ang": ["Al–Al 2.85", "Al–Al 2.83", "Al–Al 2.83", "Al–Al 2.84", "Al–Al 2.85", "Al–Al 2.85", "Al–Al 2.86", "Al–Al 2.86", "Al–Al 2.87", "Al–Al 2.88", "Al–Al 2.84"]}, "at_the_highest_point_r2SCAN": {"on_the_coarser_mesh_mJ_per_m2": 591, "nearest_inequivalent_atoms": [{"element": "Sc", "height_ang": -1.27, "neighbours_ang": "2 Al at 2.846, 1 Al at 2.859, 6 Al at 2.892, 2 Al at 2.945, 1 Sc at 3.378", "bader_charge_e": 1.27}, {"element": "Al", "height_ang": -1.17, "neighbours_ang": "2 Al at 2.860, 4 Al at 2.890, 2 Sc at 2.891, 1 Sc at 2.921, 2 Al at 2.926, 1 Al at 3.226", "bader_charge_e": -0.39}, {"element": "Al", "height_ang": -1.16, "neighbours_ang": "1 Al at 2.860, 4 Al at 2.890, 2 Sc at 2.892, 1 Sc at 2.930, 1 Al at 2.935, 1 Sc at 2.945, 1 Al at 2.949, 1 Al at 3.209", "bader_charge_e": -0.43}, {"element": "Al", "height_ang": 1.27, "neighbours_ang": "1 Al at 2.860, 4 Al at 2.890, 2 Sc at 2.892, 1 Sc at 2.930, 1 Al at 2.935, 1 Sc at 2.945, 1 Al at 2.949, 1 Al at 3.209", "bader_charge_e": -0.43}, {"element": "Al", "height_ang": 1.28, "neighbours_ang": "2 Al at 2.860, 4 Al at 2.890, 2 Sc at 2.891, 1 Sc at 2.921, 2 Al at 2.926, 1 Al at 3.226", "bader_charge_e": -0.39}, {"element": "Sc", "height_ang": 1.38, "neighbours_ang": "2 Al at 2.846, 1 Al at 2.859, 6 Al at 2.892, 2 Al at 2.945, 1 Sc at 3.378", "bader_charge_e": 1.27}], "cell_ang": [[5.779, 0.0, 0.0], [2.89, 5.005, 0.0], [-1.069, -0.617, 21.446]], "atoms_ang": ["Al 4.335 4.171 1.071", "Al 5.779 1.668 1.071", "Al 7.224 4.171 1.067", "Sc 2.890 1.668 1.055", "Al 4.335 0.834 3.430", "Al 2.890 3.337 3.430", "Al 1.445 0.834 3.429", "Sc 5.779 3.337 3.434", "Al 1.445 2.503 5.799", "Al 2.890 0.000 5.799", "Al 4.335 2.503 5.782", "Sc 0.000 0.000 5.805", "Al 4.335 4.171 8.214", "Al 5.779 1.668 8.214", "Al 7.224 4.171 8.203", "Sc 2.890 1.668 8.104", "Al 3.265 0.217 10.639", "Al 1.821 2.719 10.639", "Al 0.376 0.217 10.649", "Sc 4.710 2.719 10.748", "Al 6.155 1.885 13.054", "Al 4.710 4.388 13.054", "Al 3.265 1.885 13.070", "Sc 7.600 4.388 13.048", "Al 3.265 3.554 15.423", "Al 4.710 1.051 15.423", "Al 6.155 3.554 15.423", "Sc 1.821 1.051 15.419", "Al 3.265 0.217 17.782", "Al 1.821 2.719 17.782", "Al 0.376 0.217 17.785", "Sc 4.710 2.719 17.797", "Al 6.155 1.885 20.149", "Al 4.710 4.388 20.149", "Al 3.265 1.885 20.149", "Sc 7.600 4.388 20.149"]}}, "energy_at_the_straight_path's_end_mJ_per_m2": {"r2SCAN": 571, "PBEsol": 522, "RPBE": 453, "LDA": 568}, "perfect_crystal_r2SCAN": {"space_group": "Pm-3m (221)", "unstrained_cell_to_which_the_indices_refer": {"a_ang": 4.087, "b_ang": 4.087, "c_ang": 4.087, "alpha": 90.0, "beta": 90.0, "gamma": 90.0}, "bulk_modulus_at_fixed_shape_and_sites_GPa": 94, "atoms": [{"element": "Al", "neighbours_ang": "8 Al at 2.890, 4 Sc at 2.890", "bader_charge_e": -0.42}, {"element": "Sc", "neighbours_ang": "12 Al at 2.890", "bader_charge_e": 1.26}]}, "run_times": ["r²SCAN relaxation of the perfect crystal, in the DFT code (4 atoms): 14 s on 8 vCPUs (AMD EPYC).", "a search of paths of slip on the learned potential PET-MAD (24 atoms): 31 s on 16 vCPUs (AMD EPYC).", "r²SCAN single points of the perfect crystal, in the DFT code (36 atoms): 44 s on 8 vCPUs (AMD EPYC).", "r²SCAN relaxations and single points along a slip, in the DFT code, 12 runs (36 atoms): 57 to 102 s each on 16 vCPUs (AMD EPYC).", "PBEsol search for the perfect crystal's volume, in the DFT code (4 atoms): 5 s on 8 vCPUs (AMD EPYC).", "PBEsol single points on r²SCAN's structures, in the DFT code (36 atoms): 52 s on 16 vCPUs (AMD EPYC).", "RPBE search for the perfect crystal's volume, in the DFT code (4 atoms): 6 s on 8 vCPUs (AMD EPYC).", "RPBE single points on r²SCAN's structures, in the DFT code (36 atoms): 66 s on 16 vCPUs (AMD EPYC).", "LDA search for the perfect crystal's volume, in the DFT code (4 atoms): 5 s on 8 vCPUs (AMD EPYC).", "LDA single points on r²SCAN's structures, in the DFT code (36 atoms): 43 s on 16 vCPUs (AMD EPYC)."]}